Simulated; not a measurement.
{"series": "Ordered monolayers: R = 12,12,12-trifluorododecyl; R–COOH → RCOO* + H*", "what_changes": "the face", "about": "These values are gathered from the members' own records, and the series may have further members that aren't given here. A pair of members is compared in the methods that have both. The methods disagree on it if two put it in opposite orders, each by more than any stated margin, and it's otherwise too close to tell if one is within that margin. Signs are counted likewise. A percentage is null where the mean size is within the margin. Agreement between methods doesn't show that they're right.", "quantities": [{"quantity": "the energy of the equation, per molecule, in eV", "members": [{"member": "bare AlN(10-10)", "note": "At 4.32 molecules per nm².", "rev-vdW-DF2": -4.87, "r²SCAN+rVV10": -5.15, "optB88-vdW": -5.46, "BEEF-vdW": -4.57}, {"member": "bare Cu₂O(111)", "note": "At 3.23 molecules per nm². Protons moved as it relaxed. In each cell the molecules have given none to the face, where by the equation they give 1. The values are of the relaxed structure. One of the face's Cu has moved by 1.3 Å under the layer, and the values include that change of the face.", "rev-vdW-DF2": -2.43, "r²SCAN+rVV10": -2.54, "optB88-vdW": -2.91, "BEEF-vdW": -2.12}, {"member": "bare GaN(10-10)", "note": "At 4.06 molecules per nm².", "rev-vdW-DF2": -4.02, "r²SCAN+rVV10": -4.31, "optB88-vdW": -4.59, "BEEF-vdW": -3.74}, {"member": "bare anatase TiO₂(101)", "note": "At 3.88 molecules per nm². Protons moved as it relaxed. In each cell the molecules have given 2 to the face, where by the equation they give 3. The values are of the relaxed structure.", "rev-vdW-DF2": -2.21, "r²SCAN+rVV10": -2.41, "optB88-vdW": -2.78, "BEEF-vdW": -1.73}, {"member": "bare monoclinic HfO₂(-111)", "note": "At 4.58 molecules per nm².", "rev-vdW-DF2": -2.82, "r²SCAN+rVV10": -3.13, "optB88-vdW": -3.39, "BEEF-vdW": -2.08}, {"member": "bare monoclinic HfO₂(001)", "note": "At 3.79 molecules per nm². One of the face's O has moved by 0.8 Å under the layer, and the values include that change of the face.", "rev-vdW-DF2": -3.32, "r²SCAN+rVV10": -3.62, "optB88-vdW": -3.9, "BEEF-vdW": -2.59}, {"member": "bare monoclinic ZrO₂(-111)", "note": "At 4.51 molecules per nm².", "rev-vdW-DF2": -2.64, "r²SCAN+rVV10": -2.94, "optB88-vdW": -3.2, "BEEF-vdW": -1.91}, {"member": "bare rutile SnO₂(110)", "note": "At 3.11 molecules per nm².", "rev-vdW-DF2": -3.29, "r²SCAN+rVV10": -3.65, "optB88-vdW": -3.83, "BEEF-vdW": -2.81}, {"member": "bare rutile TiO₂(110)", "note": "At 3.49 molecules per nm².", "rev-vdW-DF2": -2.52, "r²SCAN+rVV10": -2.74, "optB88-vdW": -3.07, "BEEF-vdW": -2.02}, {"member": "bare wurtzite ZnO(10-10)", "note": "At 3.98 molecules per nm².", "rev-vdW-DF2": -2.99, "r²SCAN+rVV10": -3.24, "optB88-vdW": -3.55, "BEEF-vdW": -2.67}, {"member": "bare α-Al₂O₃(0001)", "note": "At 3.83 molecules per nm². One of the face's Al has moved by 0.8 Å under the layer, and the values include that change of the face. ", "rev-vdW-DF2": -3.34, "r²SCAN+rVV10": -3.46, "optB88-vdW": -3.86, "BEEF-vdW": -3.05}], "agreement": {"margin": 0.1, "r²SCAN+rVV10 against rev-vdW-DF2": {"on_each_member's_sign": {"agree": 11, "disagree": 0}, "on_each_pair's_order": {"agree": 51, "disagree": 0, "too_close_to_tell": 4}, "mean_difference": -0.249, "mean_absolute_difference_as_percent_of_the_mean_size": 8.0, "mean_absolute_difference_in_changes_between_members_as_percent_of_their_mean_size": 10.5}, "optB88-vdW against rev-vdW-DF2": {"on_each_member's_sign": {"agree": 11, "disagree": 0}, "on_each_pair's_order": {"agree": 51, "disagree": 0, "too_close_to_tell": 4}, "mean_difference": -0.554, "mean_absolute_difference_as_percent_of_the_mean_size": 17.7, "mean_absolute_difference_in_changes_between_members_as_percent_of_their_mean_size": 3.9}, "BEEF-vdW against rev-vdW-DF2": {"on_each_member's_sign": {"agree": 11, "disagree": 0}, "on_each_pair's_order": {"agree": 46, "disagree": 2, "too_close_to_tell": 7}, "mean_difference": 0.469, "mean_absolute_difference_as_percent_of_the_mean_size": 15.0, "mean_absolute_difference_in_changes_between_members_as_percent_of_their_mean_size": 24.6}}}, {"quantity": "the change of work function, in eV"}]}